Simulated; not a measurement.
{"film": "amorphous In–Zn oxide (In:Zn = 2:1)", "defect": "one H in an oxygen vacancy", "series": "Single H atoms in oxygen vacancies in amorphous In–Zn oxide (In:Zn = 2:1), from site to site", "method": "Plane-wave PAW DFT in our DFT code, at the one k-point (¼, ¼, ¼) and at the film's own fixed lattice. r²SCAN found the structures, with the middle of a smooth cutoff at 330 eV in the searches and then at 540 eV. HSE06, DD-PBE0 and HISS are single points at those structures, at 510 eV. DD-PBE0 has 1/ε∞ = 0.246 of exact exchange, by the film's calculated ε∞, and HISS is a double range-separated hybrid. An even number of electrons was relaxed without spin, and then tested for a lower magnetic state in r²SCAN, but in the hybrids only at saddles with a narrow gap. \"HSE06, relaxed\" is no single point, but has each structure converged again in HSE06. At each charge DFT relaxed starting structures about the site, and for a full shell that stayed there a learned potential proposed more. The lowest form at the site was taken, which needn't be the lowest in the cell. Where hops were searched, it then settled, step by step, into any lower minimum that it reaches with its electrons kept, either over less than 0.2 eV or, if that minimum is no hop away, by a way no higher than its lowest hop. Values are for the settled form unless they say otherwise. Only forms with the H on metal were searched, and a hydroxyl beside trapped electrons may lie lower. Further electrons count as the defect's if a metal within 4.2 Å of the H has a good share of them, so their trap may be a new bond beside it. Some starts at −1 moved metals or an O by 1 to 3 Å to make room for one, and how fast such a form arises is unknown. The learned potential followed up only the first round of those starts, and only where that gave a new or lower form. A hop moves an O or H by over 1.5 Å to another site, or changes what an H is bonded to. It keeps any trapped electrons at every minimum and saddle on its way, and in r²SCAN has a barrier back of at least 0.15 eV. Its barrier is r²SCAN's highest saddle over the start, with no zero-point energy or correction for images. Where it has several, those within 0.1 eV of that one were tested too, and some lower ones, as where its prefactor is large. Its rate adds the waiting time over any of them that lengthens the wait by a quarter or more in some method. An untested one may still be the slowest. A rate is along that one way, and counts no time in any minimum but the start. A hop's end may fall further. A single hop may be undone, so these aren't the activation energies of diffusion. Climbing-image nudged elastic bands (NEBs) ran towards the likeliest neighbouring minima. A saddle was sought at each hump, and any that converged was relaxed down both sides, until saddles, or NEBs with no hump, joined the two ends, or a few rounds had run. The lowest hops found are given, with each sort of end in turn. Rates are from harmonic transition-state theory with quantum modes and no thermal expansion, times Skodje and Truhlar's tunnelling factor for a parabolic barrier. A prefactor is one saddle's rate divided by exp(−barrier/kT), so it includes the zero-point energy, which the barrier leaves out. Every method's rate has r²SCAN's prefactor, in which any other mode within 15 cm⁻¹ of zero counts as 15. The modes are the whole cell's, at the lower cutoff. Structures and charges are r²SCAN's. In, Ga and Zn count as bonded to O within 2.65, 2.35 and 2.5 Å, and to H within 2.45, 2.2 and 2.25. A bond to O is broken or made if it passes that by 0.15 Å on both sides. Coordinates are in Å from the O, the vacant site, the H or the middle of two H.", "film's_making": "The film is modelled by 8 cubic, periodic and stoichiometric cells of 168 atoms, with no surface and no hydrogen of their own. A learned potential cooled each from a melt, at 30 K/ps from 1,900 to 700 K, at no pressure. Most compositions were cooled more slowly, but those like this one then tend to crystallise. r²SCAN relaxed the cells to zero pressure, though a cube keeps a shear stress of about 1 GPa, and aged them: it put a vacancy (neutral, and +2) or a proton at each O, or a hydride beside each metal atom, relaxed, undid that and relaxed again, and kept any form that was over 0.04 eV lower with no O–O or metal–metal bond. A wider search can still find lower ones. A sputtered or ALD film isn't made so, and its structure may differ.", "known_errors": "At 34 sites r²SCAN's search was repeated with twice the effort and another seed. Of their 50 lowest barriers, 37 stayed within 0.05 eV. The rest moved by a median of 24%, and three several-fold, mostly as the defect began in another form. At the full cutoff and with opposite finite differences, 12 hops' r²SCAN prefactors moved by 0.08 of a decade (root mean square; 20%), but the harmonic approximation itself wasn't tested. Converged again in cells eight times as large, in r²SCAN at the lower cutoff, 61 barriers moved by 0.10 eV (root mean square; 12% of their mean), and most where the defect rearranges the film widely. Nine more had saddles whose filled level lay over r²SCAN's conduction edge or within 0.3 eV of it, and at least four of those ionised. Even with their electrons kept at the defect, the nine fell by 25% on average (17% in HSE06 at those structures), and two by over 75%. At the same structures, 31 r²SCAN barriers differed in VASP by 0.05 eV (root mean square; 6%). Against the RPA at the same structures, 36 barriers of defects with H were on average 12% lower in r²SCAN, and 7 to 8% in HSE06 and DD-PBE0, while HISS's scattered by 12%. For 24 of bare vacancies, the root mean square difference was 5% in HSE06 and DD-PBE0, 10% in r²SCAN and 14% in HISS.", "lab_check": "We found no measured barrier or rate that is known to be this defect's, so these values are unchecked. Models of films' anneals and transistors' drift that were built on like calculations have missed their tests against measurements.", "cell": {"atoms": "In48 Zn24 O96", "side_Å": 13.03, "film's_density_g/cm³": 6.48}, "site": "cell 3, site 109 (In4), an O that was chosen at random, apart from its cell's others", "charges": [{"charge": "+1", "start": {"vacant_O_site_in_the_perfect_film": {"its_metals_(and_how_many_O_each_has)": "In at 2.10 Å (5 O), In at 2.18 Å (5 O), In at 2.26 Å (6 O), In at 2.26 Å (6 O)", "Bader_charge_e": -1.3, "electron's_potential_energy_over_the_mean_at_O_eV": 0.01}, "hydrogen_is": "H on metal", "hydrogen": [{"nearest_O_Å": 2.805, "its_metals": "In at 1.82 Å (4 O), In at 2.27 Å (5 O)", "Bader_charge_e": -0.45}]}, "search": "36 relaxations at neighbouring places, 24 NEBs and 26 saddles", "ionising": "It can give electrons to the conduction band, as it becomes a hydroxyl. In r²SCAN the lowest such way found has its top 1.09 eV over the start. That is only an upper bound, and has no rate, since the band lies well over its true edge at this k-point.", "hops": [{"hop": "from H on metal to a hydroxyl", "saddles_on_the_way": 2, "H_moves_Å": [1.92], "film's_change": {"furthest_move": "Zn by 0.93 Å", "move_over_0.5_Å": "2 Zn and 2 O", "bonds_broken": "2 Zn–O", "bonds_made": "2 Zn–O"}, "saddle": {"its_unstable_mode_moves_most": "H", "hydrogen": [{"nearest_O_Å": 1.634, "its_metals": "In at 1.84 Å (4 O)", "Bader_charge_e": -0.14}], "atoms_within_3.5_Å_of_the_moving_H_xyz": "H 0.00 0.00 0.00; O -0.79 1.30 0.58; In -0.65 -0.94 -1.44; In 2.17 -0.52 1.43; In -2.66 0.48 0.76; O 2.85 0.99 0.13; O -1.25 0.73 -2.66; In 0.41 2.58 1.68; O -2.91 -0.67 -0.96; O 1.34 0.95 2.69; O 1.17 -2.27 2.08", "imaginary_wavenumber_cm⁻¹": 974}, "end": {"hydrogen_is": "a hydroxyl", "hydrogen": [{"nearest_O_Å": 0.978, "next_O_Å": 2.84, "between_those_O_Å": 2.99, "nearest_O's_metals": "In at 2.14 Å (5 O), In at 2.16 Å (5 O)", "Bader_charge_e": 0.5}], "trapped_electrons": {"of_the_highest_filled_level": "In with 4 O has 22% (and gains 0.79 e)"}}, "end_over_the_start_eV": {"r²SCAN": -0.46, "HSE06": -0.48, "DD-PBE0": -0.45, "HISS": -0.33, "HSE06, relaxed": -0.5}, "barrier_eV": {"r²SCAN": 0.7, "HSE06": 0.77, "DD-PBE0": 0.78, "HISS": 0.89, "HSE06, relaxed": 0.76}, "barrier's_range_across_methods": {"eV": 0.19, "percent_of_their_mean": 24}, "repeats": [{"method": "Exact exchange with RPA correlation in our DFT code, on r²SCAN's orbitals, with a screening cutoff of 200 eV and at the same k-point and structures. The program warns of so coarse a mesh, but in one InGaZnO₄ cell a 2×2×2 one moved a level and two barriers by under 0.01 eV (about 1% of a barrier).", "barrier_eV": 0.85}], "zero-point_change_eV": -0.05, "rates": {"100 °C": {"prefactor_THz": 120.0, "log10_of_the_rate_per_second": {"r²SCAN": 4.6, "HSE06": 3.7, "DD-PBE0": 3.6, "HISS": 2.0, "HSE06, relaxed": 3.8}, "range_in_decades": 2.6, "H's_rate_over_D's": 2.3}, "250 °C": {"prefactor_THz": 72.0, "log10_of_the_rate_per_second": {"r²SCAN": 7.1, "HSE06": 6.5, "DD-PBE0": 6.4, "HISS": 5.2, "HSE06, relaxed": 6.5}, "range_in_decades": 1.8, "H's_rate_over_D's": 1.8}, "400 °C": {"prefactor_THz": 58.0, "log10_of_the_rate_per_second": {"r²SCAN": 8.5, "HSE06": 8.0, "DD-PBE0": 8.0, "HISS": 7.1, "HSE06, relaxed": 8.1}, "range_in_decades": 1.4, "H's_rate_over_D's": 1.6}}, "notes": ["At the end, in r²SCAN, the highest filled level lies over the conduction edge or within 0.3 eV of it, so in a larger cell the band may take its electrons."]}, {"hop": "H moves among the metals", "saddles_on_the_way": 1, "H_moves_Å": [3.6], "film's_change": {"furthest_move": "O by 1.06 Å", "move_over_0.5_Å": "2 O, 1 Zn and 1 In", "bonds_broken": "1 In–O and 2 Zn–O", "bonds_made": "1 In–O and 2 Zn–O"}, "saddle": {"its_unstable_mode_moves_most": "H", "hydrogen": [{"nearest_O_Å": 2.683, "its_metals": "In at 2.05 Å (4 O)", "Bader_charge_e": -0.49}], "atoms_within_3.5_Å_of_the_moving_H_xyz": "H 0.00 0.00 0.00; In 1.45 -1.29 0.67; In -1.09 1.17 -2.02; O -1.78 -0.81 -1.84; O 1.31 -2.06 -1.31; O 2.76 0.13 -0.23; O 1.59 0.04 2.28; In -0.81 -2.52 -1.23; In 2.14 1.79 1.21; In 2.08 -0.18 -2.24; O -2.38 -2.04 0.60; O 0.33 0.35 -3.24; Zn 0.02 0.16 3.32; In -3.37 -0.48 -0.42", "imaginary_wavenumber_cm⁻¹": 351}, "end": {"hydrogen_is": "H on metal", "hydrogen": [{"nearest_O_Å": 2.5, "its_metals": "In at 1.79 Å (4 O), Zn at 1.86 Å (5 O)", "Bader_charge_e": -0.42}]}, "end_over_the_start_eV": {"r²SCAN": 0.45, "HSE06": 0.51, "DD-PBE0": 0.51, "HISS": 0.65, "HSE06, relaxed": 0.49}, "barrier_eV": {"r²SCAN": 1.1, "HSE06": 1.22, "DD-PBE0": 1.22, "HISS": 1.41, "HSE06, relaxed": 1.22}, "barrier's_range_across_methods": {"eV": 0.31, "percent_of_their_mean": 25}, "zero-point_change_eV": -0.07, "rates": {"100 °C": {"prefactor_THz": 82.0, "log10_of_the_rate_per_second": {"r²SCAN": -0.9, "HSE06": -2.6, "DD-PBE0": -2.6, "HISS": -5.1, "HSE06, relaxed": -2.5}, "range_in_decades": 4.2, "H's_rate_over_D's": 1.8}, "250 °C": {"prefactor_THz": 54.0, "log10_of_the_rate_per_second": {"r²SCAN": 3.2, "HSE06": 2.0, "DD-PBE0": 2.0, "HISS": 0.1, "HSE06, relaxed": 2.0}, "range_in_decades": 3.0, "H's_rate_over_D's": 1.5}, "400 °C": {"prefactor_THz": 44.0, "log10_of_the_rate_per_second": {"r²SCAN": 5.4, "HSE06": 4.5, "DD-PBE0": 4.5, "HISS": 3.1, "HSE06, relaxed": 4.5}, "range_in_decades": 2.3, "H's_rate_over_D's": 1.4}}}], "notes": ["1 of the lowest hops didn't hold at the full cutoff."]}], "note_on_the_runs": "A run of rough relaxations has up to four, with the time of all and the steps of the longest.", "run_times": ["rough r²SCAN relaxations of a search, in our DFT code, 9 runs (168 atoms): 392 to 629 s each on 4 vCPUs (AMD EPYC).", "rough r²SCAN bands, with their saddles and descents, in our DFT code, 24 runs (168 atoms): 104 to 1,804 s each on 8 vCPUs (AMD EPYC).", "r²SCAN saddle search and single point, in our DFT code, 4 runs (168 atoms): 181 to 246 s each on 8 vCPUs (AMD EPYC).", "single points in HSE06, DD-PBE0, HISS, with the search for lower states, in our DFT code, 6 runs (168 atoms): 40 to 103 s each on one H200.", "HSE06 saddle search and single point, in our DFT code, 3 runs (168 atoms): 27 to 32 s each on one H200.", "r²SCAN relaxation and single point, in our DFT code, 3 runs (168 atoms): 173 to 323 s each on 8 vCPUs (AMD EPYC).", "HSE06 relaxation and single point, in our DFT code, 3 runs (168 atoms): 20 to 28 s each on one H200.", "the whole cell's rough r²SCAN force constants, by finite differences, in our DFT code, 4 runs (168 atoms): 174 to 198 s each on one H200.", "single point with r²SCAN, then the RPA, in our DFT code, 2 runs (168 atoms): 95 to 105 s each on one H200."]}